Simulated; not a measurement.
{"series": "The 180° wall on (11-20), the Y wall, in bulk LiTaO₃ that is strained across its polar axis", "what_changes": "the biaxial strain", "about": "These values are gathered from the members' own records, and the series may have further members that aren't given here. A pair of members is compared in the methods that have both. The methods disagree on it if two put it in opposite orders, each by more than any stated margin, and it's otherwise too close to tell if one is within that margin. Signs are counted likewise. A percentage is null where the mean size is within the margin. Agreement between methods doesn't show that they're right.", "quantities": [{"quantity": "the wall's energy, in mJ/m²", "methods_and_checks": ["Plane-wave PAW DFT at 0 K in the DFT code. r²SCAN+rVV10, r²SCAN and PBEsol each have their own structures, and the LDA and HSE06 are single points on the first's, scaled to their own lattices. No directly measured wall energy was found to check these against."], "members": [{"member": "−3%", "r²SCAN+rVV10": 101.1, "r²SCAN": 98.0, "PBEsol": 84.6, "LDA": 80.0, "HSE06": 88.3}, {"member": "−2%", "r²SCAN+rVV10": 96.1, "r²SCAN": 93.2, "PBEsol": 79.6, "LDA": 75.5, "HSE06": 84.1}, {"member": "−1%", "r²SCAN+rVV10": 90.4, "r²SCAN": 87.9, "PBEsol": 74.2, "LDA": 70.1, "HSE06": 79.7}, {"member": "0%", "r²SCAN+rVV10": 84.4, "r²SCAN": 82.6, "PBEsol": 68.8, "LDA": 64.4, "HSE06": 75.3}, {"member": "+1%", "r²SCAN+rVV10": 78.4, "r²SCAN": 77.5, "PBEsol": 63.9, "LDA": 59.0, "HSE06": 71.1}, {"member": "+2%", "r²SCAN+rVV10": 73.1, "r²SCAN": 73.2, "PBEsol": 59.8, "LDA": 54.1, "HSE06": 68.1}, {"member": "+3%", "r²SCAN+rVV10": 68.6, "r²SCAN": 69.9, "PBEsol": 56.7, "LDA": 50.2, "HSE06": 66.3}], "agreement": {"margin": 2.0, "all methods": {"on_each_member's_sign": {"agree": 7, "disagree": 0}, "on_each_pair's_order": {"agree": 20, "disagree": 0, "too_close_to_tell": 1}}, "r²SCAN against r²SCAN+rVV10": {"on_each_member's_sign": {"agree": 7, "disagree": 0}, "on_each_pair's_order": {"agree": 21, "disagree": 0}, "mean_difference": -1.4, "mean_absolute_difference_as_percent_of_the_mean_size": 2.1, "mean_absolute_difference_in_changes_between_members_as_percent_of_their_mean_size": 13.4}, "PBEsol against r²SCAN+rVV10": {"on_each_member's_sign": {"agree": 7, "disagree": 0}, "on_each_pair's_order": {"agree": 21, "disagree": 0}, "mean_difference": -14.9, "mean_absolute_difference_as_percent_of_the_mean_size": 17.6, "mean_absolute_difference_in_changes_between_members_as_percent_of_their_mean_size": 14.1}, "LDA against r²SCAN+rVV10": {"on_each_member's_sign": {"agree": 7, "disagree": 0}, "on_each_pair's_order": {"agree": 21, "disagree": 0}, "mean_difference": -19.8, "mean_absolute_difference_as_percent_of_the_mean_size": 23.4, "mean_absolute_difference_in_changes_between_members_as_percent_of_their_mean_size": 7.8}, "HSE06 against r²SCAN+rVV10": {"on_each_member's_sign": {"agree": 7, "disagree": 0}, "on_each_pair's_order": {"agree": 20, "disagree": 0, "too_close_to_tell": 1}, "mean_difference": -8.46, "mean_absolute_difference_as_percent_of_the_mean_size": 10.0, "mean_absolute_difference_in_changes_between_members_as_percent_of_their_mean_size": 31.4}}}, {"quantity": "the barrier to one step of the whole wall, in mJ/m²", "methods_and_checks": ["Plane-wave PAW DFT at 0 K in the DFT code. r²SCAN+rVV10, r²SCAN and PBEsol each have their own structures, and the LDA and HSE06 are single points on the first's, scaled to their own lattices. These barriers are for a periodic cell, and none has been checked against a measurement. In AlN eight defects' effects on one changed by 100% of their mean size, on average, in a cell of twice the area."], "members": [{"member": "−3%", "r²SCAN+rVV10": 55.1, "r²SCAN": 48.2, "PBEsol": 45.0, "LDA": 55.2, "HSE06": 40.2}, {"member": "−2%", "r²SCAN+rVV10": 42.9, "r²SCAN": 37.7, "PBEsol": 35.0, "LDA": 42.8, "HSE06": 31.1}, {"member": "−1%", "r²SCAN+rVV10": 33.5, "r²SCAN": 29.6, "PBEsol": 27.2, "LDA": 33.3, "HSE06": 24.4}, {"member": "0%", "r²SCAN+rVV10": 26.4, "r²SCAN": 23.7, "PBEsol": 21.6, "LDA": 25.9, "HSE06": 19.9}, {"member": "+1%", "r²SCAN+rVV10": 21.3, "r²SCAN": 19.8, "PBEsol": 17.7, "LDA": 20.6, "HSE06": 17.1}, {"member": "+2%", "r²SCAN+rVV10": 17.7, "r²SCAN": 17.2, "PBEsol": 15.1, "LDA": 17.3, "HSE06": 15.6}, {"member": "+3%", "r²SCAN": 16.0, "PBEsol": 14.2, "LDA": 16.4}]}]}